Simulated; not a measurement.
{"formula": "Au2HfTe3", "space_group": "C2/m", "property": "Seebeck coefficient against doping and temperature", "of": {"carriers": "electrons"}, "method": {"name": "Boltzmann equation at a constant relaxation time, on r²SCAN's bands with spin–orbit coupling and without rVV10", "program": "The DFT code and BoltzTraP2 26.3.1", "known_error": "In our tests on 18 doped crystals with gaps under 1 eV in r²SCAN, it missed 76 measured coefficients by 24 μV/K in the median, and nine in ten by under 100. Our checks add no k-points between the lines that a note describes, so a value can occasionally be off by several times what they show, above all where many bands cross near an edge, as in a supercell."}, "notes": ["Each mass is that of one parabolic band with as many electrons and the same conductivity or Seebeck coefficient. Those are of the electrons alone, and count the undoped crystal's own among them.", "The values without an axis are for grains of all orientations side by side. In so low a symmetry the axes are the conductivity's principal ones, which are found anew at each doping and temperature.", "While one sign of carrier conducts, the coefficient depends on how the relaxation time changes with energy, and not on its length. The second set of values has scattering in proportion to the density of states, which in doped crystals missed measurements by more, nearly always falling short, and sometimes had the wrong sign.", "The highest power factor is sought among the dopings of 10¹⁷ to 10²¹ per cm³ that give the coefficient the carriers' own sign, and leave the Fermi level within 0.5 eV of the gap.", "Doping only moves the Fermi level in the static crystal's bands, which is crude at 10²¹ per cm³. Phonon drag and polarons are left out, and whether the crystal can be so doped or so heated isn't calculated.", "The remaining notes are on the crystal's structure and ground state.", "Without spin–orbit coupling, a narrow gap in r²SCAN+rVV10 of a compound of Sb, Te, Hg or Tl can be too wide as well as too narrow."], "caution": "Some of these results are doubtful; see the notes after them.", "values": {"net_doping_per_cm3": [1e+18, 1e+19, 1e+20, 1e+21], "seebeck_coefficient_microvolt_per_K": {"300 K": [-572, -376, -195, -55], "600 K": [-159, -412, -274, -95], "900 K": [-69, -140, -284, -120]}, "seebeck_coefficient_with_scattering_by_density_of_states_microvolt_per_K": {"300 K": [-493, -298, -128, -47], "600 K": [-28, -333, -224, -75], "900 K": [2, -62, -237, -96]}, "seebeck_coefficient_by_axis_microvolt_per_K": {"best conducting": {"300 K": [-589, -392, -205, -50], "600 K": [-105, -401, -273, -88], "900 K": [-22, -96, -273, -110]}, "second": {"300 K": [-556, -360, -185, -60], "600 K": [-178, -415, -275, -102], "900 K": [-103, -171, -294, -131]}, "third": {"300 K": [-563, -367, -187, -59], "600 K": [-290, -431, -273, -99], "900 K": [-153, -214, -295, -124]}}, "conductivity_over_relaxation_time_1e18_per_ohm_m_s": {"300 K": [0.052, 0.52, 4.9, 39], "600 K": [0.21, 0.48, 4.2, 36], "900 K": [1.4, 1.5, 4.0, 33]}, "conductivity_over_relaxation_time_by_axis_1e18_per_ohm_m_s": {"best conducting": {"300 K": [0.07, 0.71, 7.1, 57], "600 K": [0.34, 0.71, 6.2, 52], "900 K": [2.2, 2.3, 5.8, 46]}, "second": {"300 K": [0.051, 0.51, 4.5, 36], "600 K": [0.19, 0.44, 3.9, 34], "900 K": [1.2, 1.3, 3.8, 32]}, "third": {"300 K": [0.034, 0.34, 3.1, 24], "600 K": [0.11, 0.29, 2.6, 22], "900 K": [0.73, 0.81, 2.5, 21]}}, "undoped_seebeck_coefficient_microvolt_per_K": {"300 K": -63, "600 K": -69, "900 K": -60}, "undoped_seebeck_coefficient_with_scattering_by_density_of_states_microvolt_per_K": {"300 K": 178, "600 K": 52, "900 K": 9}, "undoped_seebeck_coefficient_by_axis_microvolt_per_K": {"best conducting": {"300 K": 102, "600 K": -13, "900 K": -13}, "second": {"300 K": -166, "600 K": -90, "900 K": -95}, "third": {"300 K": -462, "600 K": -216, "900 K": -145}}, "undoped_conductivity_over_relaxation_time_1e18_per_ohm_m_s": {"300 K": 0.0012, "600 K": 0.2, "900 K": 1.4}, "undoped_conductivity_over_relaxation_time_by_axis_1e18_per_ohm_m_s": {"best conducting": {"300 K": 0.002, "600 K": 0.33, "900 K": 2.2}, "second": {"300 K": 0.001, "600 K": 0.18, "900 K": 1.2}, "third": {"300 K": 0.00054, "600 K": 0.1, "900 K": 0.73}}, "undoped_carriers_of_each_sign_per_cm3": {"300 K": 1.2e+16, "600 K": 2.6e+18, "900 K": 2e+19}, "fermi_level_above_the_conduction_band_bottom_eV": {"300 K": [-0.1, -0.04, 0.03, 0.16], "600 K": [-0.21, -0.15, -0.03, 0.15], "900 K": [-0.22, -0.21, -0.09, 0.13]}, "conductivity_mass_in_electron_masses": {"300 K": [0.54, 0.55, 0.58, 0.73], "600 K": [0.65, 0.65, 0.66, 0.78], "900 K": [0.74, 0.74, 0.75, 0.86]}, "seebeck_mass_in_electron_masses": {"300 K": [1.8, 1.9, 2.0, 1.9], "600 K": [1.9, 1.9, 1.9, 1.7], "900 K": [1.8, 1.8, 1.7, 1.5]}, "highest_power_factor_over_relaxation_time_1e10_W_per_m_K2_s": {"300 K": 21, "600 K": 43, "900 K": 55}, "doping_at_that_power_factor_per_cm3": {"300 K": 2e+20, "600 K": 4e+20, "900 K": 5e+20}, "seebeck_coefficient_at_that_power_factor_microvolt_per_K": {"300 K": -137, "600 K": -167, "900 K": -176}, "gap_of_these_bands_eV": 0.42}, "structure": {"cell": {"a": 20.597, "b": 4.187, "c": 7.5, "beta": 96.11}, "sites": [["Au", "4i", 0.0498, 0, 0.1507], ["Au", "4i", 0.2962, 0, 0.5438], ["Hf", "4i", 0.3537, 0, 0.9352], ["Te", "4i", 0.0938, 0, 0.8218], ["Te", "4i", 0.2457, 0, 0.1924], ["Te", "4i", 0.4248, 0, 0.6236]], "relaxed_in": "r²SCAN+rVV10", "starting_structure": "a guess, made by putting other elements into another crystal's structure, and relaxing or resizing it with learned potentials"}, "ground_state": {"method": "r²SCAN+rVV10", "program": "dft", "energy_above_hull_meV_per_atom": 45, "magnetic_order": "none"}, "notes_on_the_results": {"notes": ["The undoped crystal's own electrons and holes change the coefficient by 10 μV/K or more up to 10¹⁹ per cm³ at 600 K and up to 10²⁰ at 900 K, and the second set's often at heavier doping and lower temperature too. Those values hang on the gap, and on giving electrons and holes the same relaxation time. r²SCAN usually makes a gap too narrow. HSE06 gives these bands a gap of 0.71 eV.", "The bands have a gap of 0.42 eV, against a gap of 0.44 eV without spin–orbit coupling.", "Within 0.3 eV of their bottom, the conduction bands have minima at a point near k = (0.86, 0.36, −0.38) (4 valleys), at the zone-boundary point k = (1, 0, 0) (one valley, 0.03 eV higher) and at a point near k = (0.99, 0.47, −0.5) (2 valleys, 0.20 eV higher). Here k is in the reciprocal axes of the conventional cell. Valleys with a barrier of under 15 meV between them count as one. Where two bands cross, the interpolation can make the crossing look like a valley.", "The sums count the calculated bands' states within 1.2 eV of the band edges, with BoltzTraP2's limit on the Fermi function's argument (fd._FD_XMAX) set to 60. For the second set, our script finds the mean squared velocity at each energy in bins of 0.005 meV, on up to eight randomly shifted k-meshes.", "BoltzTraP2 interpolated the bands from 1,075 k-points that symmetry leaves distinct, and misses further points near the edges by about 1 meV. The crystal's lattice planes lie up to 10.2 Å apart, so each k-point near a band edge was put on a line of 12 across the zone, at right angles to those planes. As a check, the sums were repeated with lines of half as many, and with a Fourier series that is smoother from one line to the next, each time with other random shifts. That changes the given tables of Seebeck coefficients and conductivities by 2% or less, with a coefficient's size taken as at least 86 μV/K and at most 500.", "The undoped values hang on the gap, and the coefficient above all on the assumption that electrons and holes have the same relaxation time. At 300, 600 and 900 K the two sets disagree even in its sign, so the bands alone don't settle it. At 300 K they hold only for a perfect crystal, since a real one's defects can outnumber so few carriers."]}, "run_times": {"this_property": ["r²SCAN single point, 2 runs (12 atoms): 10 s (36 k-points) and 36 s (135 k-points) on 4 vCPUs (AMD EPYC).", "r²SCAN single point with band energies, 2 runs (12 atoms, 80 k-points): 9 s (bands at 31 k-points) and 18 s (bands at 131 k-points) on 16 vCPUs (AMD EPYC).", "r²SCAN single point with band energies (12 atoms, 80 k-points, bands at 25 k-points): 25 s on 4 vCPUs (AMD EPYC).", "r²SCAN+SOC single point with band energies, 5 runs (12 atoms, 60 k-points): from 42 s (bands at 121 k-points) to 2.5 min (bands at 91 k-points) on 16 vCPUs, summing to 8.0 min.", "r²SCAN+SOC single point with band energies, 4 runs (12 atoms, 60 k-points): from 3.4 min (bands at 162 k-points) to 14 min (bands at 161 k-points) on 16 vCPUs (Intel Xeon), summing to 29 min.", "BoltzTraP2, band interpolation and Boltzmann transport, 3 runs (12 atoms, 11 bands): from 18 s to 23 s (both of those: 1,075 irreducible k-points) on 4 vCPUs (Intel Xeon), summing to 61 s.", "BoltzTraP2, band interpolation and search for valleys (12 atoms, 11 bands, 434 irreducible k-points): 5 s on 4 vCPUs (Intel Xeon).", "Together these used 10 vCPU-hours."]}}